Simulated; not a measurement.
{"material": "Fm-3m Rh(110) on Pm-3m LaAlO₃(110)", "family": "metals on semiconductors and insulators", "design": {"substrate": "LaAlO3 Pm-3m", "film": "Rh", "fit": 1}, "method": "One abrupt interface between two stoichiometric slabs in vacuum, at 0 K, with the film strained to the substrate. Indices are on the axes of each space group's standard setting. Each crystal was relaxed beforehand in r²SCAN+rVV10 in VASP. The learned potential PET-MAD ranked its faces and endings, and with D3 chose the arrangement, and but for magnetic metals and some other magnets set the film's thinning and inner displacements and each slab's far face, which DFT holds as they are. r²SCAN+rVV10 in our DFT code (PAW, 480 eV, dipole correction) relaxed up to 6 Å on each side of the interface, and the same atoms of each slab alone, for up to three pairs of endings. The values are those of the pair with the highest work of separation less the cost of its two cuts, which is the potential's less what the bare slabs gain in DFT. Band edges are those of the unstrained bulk crystals in HSE06, plus any spin–orbit shift from r²SCAN in VASP, lined up by the atoms' potentials in each slab's middle, and followed to the interface along any field there.", "check_against_measurements": {"summary": "The barriers were compared with published measurements on 249 pairs, whatever face was measured and with a pair's two barriers related by its measured gap, and were 0.45 eV off for electrons and 0.53 for holes (root mean square), with the largest misses on wide gaps. Their differences between two substrates under one metal beat predicting none, though for electrons only narrowly without the gaps of over 5 eV, but those between two metals on one substrate didn't: they were 0.44 eV off against 0.38, though 70% of those measured at 0.2 eV or more had the right sign. The works were compared with those of 62 pairs, mostly from liquid drops on ceramics or glass and then raised by 28% (the median by which the solid metals' calculated surface energies exceed their liquids' measured surface tensions), and were 0.76 J/m² too high on average, most of all on nitrides, SiC and diamond, and their differences were worse than predicting none (1.04 against 0.54 J/m²). The dipole is unchecked. Where two metals' barriers were calculated to differ by 0.65 eV or more, the measured difference was typically a third of that, so a ranking of metals is the calculation's, and may not hold in real contacts. The 25 electron barriers that were calculated at 0.6 eV or less, with 1.5 eV or more for holes, were 0.5 eV too low on average. About a fifth of the library was added after this comparison: most of its magnets, ordered alloys and semimetals, every crystal of over 24 atoms, and those with Pr, Nd or a noble gas. Eleven electron barriers with those metals, seven of them Cr's, were then 0.77 eV off, or 0.43 without Cr on BN, which was 2.2 eV too low. Three more were stopped unfinished.", "properties": {"electron barrier": {"bar": "missed, with an error in a change of substrate of 0.63 eV, against a bar of 0.40 and 1.31 for predicting no change", "least_change_taken_as_resolved": "0.65 eV"}, "hole barrier": {"bar": "missed, with an error in a change of substrate of 0.80 eV, against a bar of 0.40 and 1.71 for predicting no change", "least_change_taken_as_resolved": "0.8 eV"}}, "failed": {"a barrier's change between two metals on one substrate": "an error of 0.44 eV, against a bar of 0.40 and 0.38 for predicting no change", "work of separation": "an error in a change of 1.04 J/m², against a bar of 0.45 and 0.54 for predicting no change"}}, "known_limit": "Against measurements of liquid metals on crystals with a gap, this method's works of separation did worse than predicting no change. They are those of ideal, clean faces, and can be many times the measured ones, above all on diamond, SiC and nitrides.", "warnings": ["Nothing tests how far the two crystals would react in time, or whether this interface could be grown. Other faces, endings or oxygen contents can give very different values."], "caution": "Some of these results are doubtful; see the notes after them.", "substrate": {"formula": "LaAlO3", "space_group": "Pm-3m", "lattice_lengths_A": [3.775, 3.775, 3.775], "face": "(110)", "cells_in_the_ending": 1, "outer_planes_before_relaxing": "O, LaAlO at 1.3 Å, O₂ at 2.7 Å (the cut goes through a plane of O₂, and leaves it partly filled, with O)", "on_the_relaxed_bare_face": "each element's outermost atom lies at a depth of 0.0 Å for O, 0.9 Å for La and 1.1 Å for Al", "hse06_gap_eV": 4.87, "r2scan_rvv10_gap_without_spin_orbit_coupling_eV": 4.0, "spin_orbit_coupling_included": true, "bare_ionisation_energy_eV": 7.39, "bare_electron_affinity_eV": 2.53}, "film": {"formula": "Rh", "space_group": "Fm-3m", "lattice_lengths_A": [3.795, 3.795, 3.795], "face": "(110)", "cells_in_the_ending": 1, "outer_planes_before_relaxing": "Rh, Rh at 1.3 Å, Rh at 2.7 Å", "note": "The lattice lengths are the unstrained crystal's, and the bare levels the strained film's.", "bare_work_function_eV": 4.57}, "fit": "2 cells of Rh(110) on 1 of LaAlO₃(110), with [001] along [001], in 20.2 Å² and 53 atoms; the film is strained by −0.5% and −0.5% in the plane and +0.6% along its normal", "values": {"electron_barrier_eV": 2.02, "hole_barrier_eV": 2.85, "work_of_separation_J_per_m2": 1.75, "shortest_distance_across_A": 1.99, "interface_dipole_eV": 0.03}, "standard_errors": {}, "definitions": {"electron_barrier_eV": "The substrate's conduction edge less the Fermi level.", "hole_barrier_eV": "The Fermi level less the substrate's valence edge.", "work_of_separation_J_per_m2": "The energy to part the interface into two relaxed slabs, with the film still strained.", "shortest_distance_across_A": "The shortest distance between an atom of the substrate and one of the film.", "interface_dipole_eV": "How far joining raises the film's levels against the substrate's, from where a common vacuum level puts them."}, "search": ["the learned potential PET-MAD, with D3's dispersion, relaxed 32 placings, and has a work of separation of 1.82 J/m² for this one", "LaAlO₃ ends, before relaxing and in one cell of its face, in O, LaAlO at 1.3 Å, O₂ at 2.7 Å (the cut goes through a plane of O₂, and leaves it partly filled, with O)"], "other_endings": [], "bonding": "shortest distance across 1.99 Å (Rh–O, the film's atom first); contacts within 1.17 times their covalent radii and 0.7 Å of both atoms' shortest: Rh–O 5.0 per nm² at 1.99 Å, Rh–La 14.9 per nm² at 3.72–4.08 Å", "structure": {"cell_A": [[3.775, 0.0, 0.0], [0.0, 5.338, 0.0], [0.0, 0.0, 44.8]], "symbols": "O La Al O O O La Al O O O La Al O O O La Al O O O La Al O O O La Al O O O La Al O O Rh Rh Rh Rh Rh Rh Rh Rh Rh Rh Rh Rh Rh Rh Rh Rh Rh Rh", "substrate_atoms": 35, "positions_from_the_learned_potential_A": [[1.89, 4.32, 7.16], [0.0, 5.28, 8.12], [1.89, 2.82, 8.23], [0.0, 2.53, 8.06], [1.89, 1.28, 9.37], [1.89, 3.9, 9.69], [3.77, 2.65, 10.87], [1.89, 0.0, 10.84], [0.0, 0.02, 10.84], [1.89, 4.06, 12.25], [1.89, 1.38, 12.14], [0.0, 0.0, 13.52], [1.89, 2.67, 13.52], [0.0, 2.67, 13.52], [1.89, 1.33, 14.85], [1.89, 4.0, 14.85], [0.0, 2.67, 16.19], [1.89, 0.0, 16.19], [0.0, 0.0, 16.19], [1.89, 4.0, 17.52], [1.89, 1.33, 17.52], [0.0, 0.0, 18.86], [1.89, 2.67, 18.86], [0.0, 2.67, 18.86], [1.89, 1.38, 20.25], [1.89, 4.06, 20.12], [3.77, 2.66, 21.5], [1.89, 5.32, 21.54], [0.0, 0.02, 21.54], [1.89, 3.85, 22.67], [1.89, 1.2, 23.04], [0.0, 0.04, 24.31], [1.89, 2.73, 24.11], [0.0, 2.55, 24.2], [1.89, 4.23, 25.14], [1.9, 1.55, 37.64], [0.01, 2.89, 36.43], [1.89, 4.23, 35.06], [0.0, 2.89, 33.69], [1.89, 1.56, 32.39], [0.0, 2.9, 31.05], [1.89, 1.56, 29.7], [0.01, 2.88, 28.34], [1.89, 1.54, 27.01], [1.9, 4.22, 37.64], [0.01, 0.22, 36.43], [1.89, 1.56, 35.06], [0.0, 0.22, 33.69], [1.89, 4.23, 32.39], [0.01, 0.22, 31.05], [1.89, 4.23, 29.68], [0.01, 0.25, 28.28], [1.9, 4.22, 27.13]], "relaxed_positions_A": [[1.89, 4.32, 7.16], [0.0, 5.28, 8.12], [1.89, 2.82, 8.23], [0.0, 2.53, 8.06], [1.89, 1.28, 9.37], [1.89, 3.9, 9.69], [3.77, 2.65, 10.87], [1.89, 0.0, 10.84], [0.0, 0.02, 10.84], [1.89, 4.06, 12.25], [1.89, 1.38, 12.14], [0.0, 0.0, 13.52], [1.89, 2.67, 13.52], [0.0, 2.67, 13.52], [1.89, 1.33, 14.85], [1.89, 4.0, 14.85], [0.0, 2.67, 16.19], [1.89, 0.0, 16.19], [0.0, 0.0, 16.19], [1.89, 4.0, 17.52], [1.89, 1.33, 17.52], [0.0, 0.0, 18.86], [1.89, 2.67, 18.86], [0.0, 2.67, 18.86], [1.89, 1.38, 20.26], [1.89, 4.06, 20.13], [3.77, 2.65, 21.52], [1.89, 5.32, 21.55], [0.0, 0.01, 21.54], [1.89, 3.86, 22.7], [1.89, 1.2, 23.04], [0.0, 0.01, 24.31], [1.89, 2.73, 24.12], [-0.0, 2.55, 24.2], [1.89, 4.21, 25.18], [1.9, 1.61, 37.7], [0.01, 2.95, 36.49], [1.9, 4.29, 35.13], [0.01, 2.95, 33.75], [1.89, 1.62, 32.46], [0.01, 2.96, 31.11], [1.89, 1.62, 29.76], [0.0, 2.95, 28.41], [1.89, 1.62, 27.09], [1.9, 4.28, 37.7], [0.01, 0.28, 36.49], [1.9, 1.62, 35.13], [0.01, 0.28, 33.75], [1.89, 4.29, 32.46], [0.01, 0.28, 31.11], [1.89, 4.29, 29.75], [0.01, 0.3, 28.38], [1.89, 4.28, 27.17]], "largest_force_eV_per_A": 0.062}, "notes_on_the_results": {"warnings": ["LaAlO₃'s bare levels, and so the dipole, are those of its partly filled plane, and may be far from a real surface's. So may the line-up, where the crystals hardly bond."]}, "run_times": ["structure search with the learned potential PET-MAD and D3 (53 atoms): 85 s on 16 vCPUs (AMD EPYC).", "r²SCAN+rVV10 potentials and edges of a bulk crystal in our DFT code (5 atoms): 4 s on 16 vCPUs (AMD EPYC).", "HSE06 band edges of a bulk crystal in our DFT code (5 atoms): 5 s on 16 vCPUs (AMD EPYC).", "r²SCAN+rVV10 relaxation of a slab in our DFT code, 3 runs (18 to 53 atoms): 17 to 136 s each on 16 vCPUs (AMD EPYC, Intel Xeon).", "r²SCAN+rVV10 single point of a slab in our DFT code, 3 runs (18 to 53 atoms): 12 to 99 s each on 16 vCPUs (Intel Xeon)."]}